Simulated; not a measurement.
{"material": "amorphous Si₄₃Y₃₀Al₂₇ oxynitride with 40% N", "family": "silicate, aluminate and oxynitride glasses", "design": {"Al": 27, "Mg": 0, "Sr": 0, "La": 0, "Y": 30, "Sc": 0, "Ta": 0, "Ti": 0, "nitrogen": 40}, "nominal_atomic_percent": {"Si": 17.7, "Y": 12.35, "Al": 11.12, "O": 35.3, "N": 23.53}, "method": "One small cell of this glass, which a learned potential quenched from the melt. r²SCAN in the DFT code relaxed the atoms without spin, in a cell whose volume the potential had set, and HSE06 was run on the result. A gap lies between a cell's highest filled and lowest empty levels at Γ, so tail and defect states count. The formation energy is from the elements' crystals and O₂ and N₂ molecules, with no correction. The quench is many orders of magnitude faster than any real melt's, and the glass has no hydrogen or pores, so a deposited film may be denser or lighter. This composition may crystallise, unmix or lose nitrogen when it is really melted.", "check_against_measurements": "None of these values has been checked against measurements.", "atoms_in_the_cell": {"Al": 9, "N": 19, "O": 28, "Si": 14, "Y": 10}, "shows_crystalline_order": false, "formation_energy_ev_per_atom": -2.454, "r2scan_gap_ev": 3.565, "hse06_gap_ev": 4.429, "relaxation": {"converged": true, "steps": 7, "energy_change_ev": -0.09, "largest_force_left_ev_per_angstrom": 0.047}, "structure_from_the_learned_potential": {"cubic_cell_side_angstrom": 10.009, "positions_angstrom": {"Al": [[0.645, 0.636, 8.207], [7.456, 7.351, 4.504], [1.056, 4.067, 7.727], [7.736, 6.506, 7.682], [2.752, 9.62, 5.965], [2.452, 9.513, 3.305], [3.236, 5.741, 0.613], [6.606, 2.496, 1.382], [5.478, 8.287, 6.817]], "N": [[8.167, 1.932, 0.513], [0.866, 2.712, 1.142], [0.233, 4.907, 9.316], [4.164, 8.34, 5.554], [4.423, 8.124, 8.414], [6.565, 4.312, 2.009], [3.595, 0.943, 3.308], [1.837, 7.575, 9.655], [8.399, 0.539, 5.074], [4.882, 6.63, 0.929], [1.312, 9.423, 4.774], [4.941, 6.03, 3.785], [2.1, 9.541, 7.707], [9.118, 8.013, 4.176], [9.449, 0.813, 2.835], [9.359, 7.303, 7.984], [2.402, 3.18, 4.106], [0.332, 0.16, 0.024], [9.415, 4.8, 2.263]], "O": [[3.478, 1.191, 5.994], [3.957, 4.477, 1.775], [2.3, 6.822, 7.086], [0.145, 4.732, 6.359], [6.415, 9.819, 7.192], [6.214, 8.343, 3.689], [3.077, 0.049, 0.468], [4.843, 5.063, 6.874], [8.179, 3.147, 3.993], [5.099, 1.769, 0.825], [3.325, 4.834, 9.17], [7.718, 5.58, 4.222], [6.833, 7.208, 8.995], [6.907, 7.271, 6.243], [6.711, 1.4, 2.881], [1.382, 8.866, 2.052], [9.374, 7.317, 0.6], [7.519, 4.812, 7.65], [1.411, 5.957, 4.295], [6.036, 9.162, 0.228], [7.403, 2.242, 6.847], [0.488, 2.392, 7.998], [4.804, 2.77, 8.258], [1.665, 5.444, 1.387], [3.71, 8.317, 2.929], [2.638, 3.846, 7.011], [8.916, 0.257, 7.721], [4.894, 3.084, 4.845]], "Si": [[4.001, 4.11, 7.913], [5.227, 5.428, 2.184], [9.689, 9.629, 4.225], [0.47, 4.352, 0.977], [4.694, 7.693, 4.073], [3.599, 2.073, 4.632], [0.216, 6.7, 9.322], [5.441, 7.657, 9.729], [9.712, 1.43, 1.148], [7.925, 4.551, 2.947], [8.114, 1.487, 3.679], [7.732, 0.669, 6.642], [1.684, 9.18, 0.475], [2.7, 7.967, 8.168]], "Y": [[0.454, 3.936, 4.338], [0.482, 7.077, 5.984], [3.353, 5.062, 5.127], [3.036, 2.528, 1.811], [4.55, 0.715, 8.851], [5.232, 9.876, 2.179], [8.454, 3.138, 8.593], [8.279, 8.968, 9.506], [6.532, 4.065, 5.832], [0.362, 6.932, 2.576]]}}, "structure_relaxed_by_dft": {"cubic_cell_side_angstrom": 10.009, "positions_angstrom": {"Al": [[0.662, 0.651, 8.203], [7.452, 7.35, 4.494], [1.082, 4.098, 7.749], [7.728, 6.498, 7.694], [2.751, 9.627, 5.968], [2.46, 9.505, 3.306], [3.249, 5.721, 0.607], [6.602, 2.496, 1.373], [5.469, 8.282, 6.807]], "N": [[8.159, 1.951, 0.498], [0.855, 2.712, 1.126], [0.22, 4.928, 9.332], [4.16, 8.349, 5.532], [4.414, 8.124, 8.406], [6.578, 4.309, 2.001], [3.58, 0.943, 3.318], [1.81, 7.589, 9.656], [8.404, 0.541, 5.062], [4.878, 6.624, 0.912], [1.318, 9.408, 4.77], [4.979, 6.033, 3.784], [2.115, 9.554, 7.716], [9.125, 7.996, 4.184], [9.444, 0.788, 2.809], [9.344, 7.321, 7.994], [2.405, 3.175, 4.122], [0.326, 0.166, 0.013], [9.427, 4.819, 2.272]], "O": [[3.475, 1.196, 6.02], [3.97, 4.483, 1.788], [2.286, 6.816, 7.105], [0.133, 4.748, 6.4], [6.438, 9.807, 7.181], [6.218, 8.354, 3.682], [3.075, 0.038, 0.475], [4.848, 5.04, 6.873], [8.208, 3.134, 3.969], [5.086, 1.772, 0.838], [3.306, 4.824, 9.165], [7.72, 5.567, 4.227], [6.831, 7.211, 9.001], [6.893, 7.249, 6.237], [6.715, 1.405, 2.87], [1.377, 8.877, 2.053], [9.369, 7.344, 0.619], [7.509, 4.807, 7.646], [1.407, 5.936, 4.316], [6.028, 9.161, 0.227], [7.414, 2.243, 6.846], [0.515, 2.406, 7.996], [4.745, 2.747, 8.268], [1.693, 5.42, 1.407], [3.718, 8.311, 2.915], [2.634, 3.86, 6.986], [8.941, 0.259, 7.698], [4.899, 3.058, 4.835]], "Si": [[3.98, 4.103, 7.894], [5.241, 5.424, 2.183], [9.695, 9.614, 4.215], [0.483, 4.359, 0.984], [4.704, 7.695, 4.062], [3.596, 2.064, 4.652], [0.188, 6.714, 9.336], [5.439, 7.661, 9.721], [9.7, 1.436, 1.128], [7.94, 4.549, 2.945], [8.118, 1.477, 3.662], [7.749, 0.674, 6.638], [1.673, 9.185, 0.475], [2.684, 7.966, 8.179]], "Y": [[0.447, 3.924, 4.38], [0.478, 7.056, 5.996], [3.364, 5.06, 5.102], [3.014, 2.553, 1.848], [4.515, 0.707, 8.848], [5.22, 9.899, 2.186], [8.486, 3.162, 8.579], [8.272, 8.98, 9.491], [6.52, 4.07, 5.818], [0.402, 6.925, 2.595]]}}, "run_times": ["a learned potential's quench at 7 K/ps in LAMMPS, 4 melts to a run, 4 runs (401 to 403 atoms): 2,922 to 6,467 s each on 4 vCPUs (AMD EPYC, Intel Xeon).", "a learned potential's quench of 6 small cells in LAMMPS (80 atoms): 420 s on 4 vCPUs (AMD EPYC).", "r²SCAN relaxation, 6 runs (80 to 83 atoms): 14 to 59 s each on 16 vCPUs (AMD EPYC).", "r²SCAN single point, 6 runs (80 to 83 atoms): 6 to 9 s each on 16 vCPUs (AMD EPYC, Intel Xeon).", "HSE06 single point, 6 runs (80 to 83 atoms): 12 to 41 s each on 16 vCPUs (AMD EPYC, Intel Xeon)."]}